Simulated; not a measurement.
{"property": "nucleation of a metal on a surface: a small cluster, flat against heaped", "metal": "Pd", "atoms": 3, "substrate": "Mo(110)", "series": ["Pd clusters on Mo(110), by the number of atoms", "Clusters of 3 atoms on Mo(110), by the metal", "Clusters of 3 Pd atoms, by the substrate"], "slab": "The slab was cut from the bulk crystal, and its lowest 48 atoms are held. Its cell has 96 atoms.", "method": "Plane-wave PAW DFT, with a dipole correction, a 3×3 k-mesh and 0.15 eV of Gaussian smearing, from which the energies are extrapolated to none. r²SCAN+rVV10 (cutoff 450 eV) chose the structures. RPBE (420 eV) and PBEsol (420 eV) relaxed those again wherever they give a value, with no wider search. Each of these has its own lattice constant. In the DFT code each final energy had a search for lower electronic states with collinear spins, which doesn't try every magnetic order. There is no spin–orbit, zero-point or thermal term, and no vibrations were calculated. The free atom is in each method's lowest state, which needn't be the real atom's.", "search": "The learned potentials PET-MAD-S v1.6.0 and PET-OMat-S v1.0.0 (with D3) relaxed 200 random, grown and altered starts, and any that split or came within 4.3 Å of its periodic image was dropped. r²SCAN+rVV10 at 450 eV on a 2×2 k-mesh shifted off Γ began to relax 7 of their low structures, and went on with 4, of which 2 had the full settings. A potential also chose some of the relaxations' steps, but every structure here ends on DFT's own forces (at most 0.06 eV/Å, or 0.08 in the other relaxed methods).", "definitions": "A cluster is heaped if an atom sits on top of others, or stands over 1.2 Å above one and clearly further from the slab, so an upright one counts. Any other is called flat, and can be tilted, puckered or even three-dimensional. Either may be a saddle. One under which a bond of the slab has parted counts apart, as reacted. Reactions, alloying and defects weren't searched for. But for their difference, the energies are of the lower of flat and heaped, and a positive binding is a gain.", "known_errors": "This method missed our own marks against measurements. In r²SCAN+rVV10, dimers' binding on metals had a median error of 47% (0.09 eV; always guessing the measured median gives 34%), too strong in 6 of 14, with the right sign in 10 of 11 changes over 0.1 eV. Lone atoms' binding, nearly all on metals, had a median error of 26% (0.53 eV; always guessing the measured median gives 15%), too strong in 21 of 26, with the right sign in 48 of 62 changes over 0.1 eV. Whether the flat cluster of six is the lower gave the observed wetting in 50 of 59 pairs, and wrongly said 'wets' in 9 and 'does not wet' in 0, while guessing that metals alone are wetted gets 50. No nitride, silica or passivated face was among these. A search of twice the effort from another seed, on 25 random pairs of this sort, ended over 0.1 eV lower for 8 of 129 structures and as much higher for 1 (by at most 1.2 eV, or 11% of that one's binding against free atoms). It found 6 forms that the first hadn't, and missed 3. With a denser mesh (and a metal one layer thicker) or a wider sheet, the binding per atom of 12 clusters of four against free atoms moved by at most 0.09 eV (2%). Heaped less flat moved by at most 0.11 eV (10% of its mean size), but for one case whose new search missed the lowest heap, by 2.0 eV.", "doubts": ["Bulk Pd is magnetic in r²SCAN+rVV10 and RPBE, which the real metal isn't."], "energies_eV": {"binding per atom, against lone adatoms": {"r²SCAN+rVV10": 0.1, "RPBE": 0.04, "PBEsol": 0.12}, "binding of the last atom, against a lone adatom": {"r²SCAN+rVV10": 0.19, "RPBE": 0.08, "PBEsol": 0.21}, "energy per atom over the bulk metal": {"r²SCAN+rVV10": -0.47, "RPBE": -0.71, "PBEsol": -0.49}, "binding per atom, against free atoms": {"r²SCAN+rVV10": 4.91, "RPBE": 3.8, "PBEsol": 4.93}}, "agreement_on_the_sign": {"binding per atom, against lone adatoms": "too close to tell, as a value is within 0.04 eV of zero"}, "forms_not_found": {"heaped": "The potentials' search gave no heaped structure, so DFT tried none."}, "structures_in_r²SCAN+rVV10": {"surface_cell_ang": [[10.89, -7.7], [7.26, 10.27]], "flat": {"shape": "a line", "raised_atoms": 0, "distances_between_neighbours_ang": [2.79, 2.79], "each_atom's_nearest_in_the_slab_ang": ["Mo 2.54, Mo 2.58, Mo 2.88", "Mo 2.58, Mo 2.58, Mo 2.92, Mo 2.92", "Mo 2.54, Mo 2.58, Mo 2.89"], "heights_over_the_clean_slab's_highest_atom_but_H_ang": [1.97, 2.02, 1.97], "largest_move_of_a_slab_atom_but_H_ang": 0.13, "bader_charge_e": -1.57, "atoms'_Hirshfeld_moments_muB": [0.0, 0.0, 0.0], "moment_of_the_cell_muB": 0.0, "work_function_eV": 4.51, "binding_within_the_cluster_lifted_off_and_frozen_eV": 2.33, "binding_of_that_frozen_cluster_to_the_slab_eV": 12.4, "distance_to_its_periodic_image_ang": 9.4, "atoms_from_its_middle_ang": ["Pd 0.90 -2.64 -0.02", "Pd 0.00 0.00 0.03", "Pd -0.90 2.64 -0.02"], "nearest_slab_atoms_ang": ["Mo -0.04 -3.95 -1.98", "Mo 0.04 3.95 -1.98", "Mo -1.84 1.17 -1.91", "Mo 1.84 -1.17 -1.91", "Mo -0.96 -1.38 -1.92", "Mo 0.96 1.38 -1.92", "Mo 2.70 -3.83 -1.93", "Mo -2.70 3.83 -1.93"]}}, "lone_adatom": {"binding_against_the_free_atom_eV": {"r²SCAN+rVV10": 4.81, "RPBE": 3.76, "PBEsol": 4.82}, "in_r²SCAN+rVV10": {"each_atom's_nearest_in_the_slab_ang": ["Mo 2.55, Mo 2.55, Mo 2.91, Mo 2.92"], "heights_over_the_clean_slab's_highest_atom_but_H_ang": [1.95], "largest_move_of_a_slab_atom_but_H_ang": 0.08, "bader_charge_e": -0.55, "atoms'_Hirshfeld_moments_muB": [0.0], "moment_of_the_cell_muB": 0.0, "work_function_eV": 4.62}}, "free_atom's_unpaired_electrons": {"r²SCAN+rVV10": 0.0, "RPBE": 0.0, "PBEsol": 0.0}, "bulk_metal_cohesive_energy_eV": {"r²SCAN+rVV10": 4.44, "RPBE": 3.09, "PBEsol": 4.44}, "clean_slab_in_r²SCAN+rVV10": {"work_function_eV": 4.75}, "other_runs": "Those of the lone adatom, the clean slab and the other references are in this pair's record of two atoms, and each smaller cluster's in its own.", "run_times": ["search for a cluster's structures on the learned potential PET-MAD-S v1.6.0 (99 atoms): 465 s on 8 vCPUs (AMD EPYC).", "search for a cluster's structures on the learned potential PET-OMat-S v1.0.0 (99 atoms): 172 s on 8 vCPUs (Intel Xeon).", "r²SCAN+rVV10 points of a first look at a cluster (first steps chosen on PET-MAD-S v1.6.0, corrected to them), in the DFT code, 3 runs (99 atoms): 158 to 382 s each on 8 vCPUs (AMD EPYC, AMD EPYC 9755).", "r²SCAN+rVV10 points of a first look at a cluster (first steps chosen on PET-OMat-S v1.0.0, corrected to them), in the DFT code, 4 runs (99 atoms): 156 to 413 s each on 8 vCPUs (AMD EPYC, AMD EPYC 9755).", "r²SCAN+rVV10 points that relax a cluster (first steps chosen on PET-MAD-S v1.6.0, corrected to them), in the DFT code, 2 runs (99 atoms): 257 to 341 s each on 8 vCPUs (AMD EPYC 9755).", "r²SCAN+rVV10 points that relax a cluster (first steps chosen on PET-OMat-S v1.0.0, corrected to them), in the DFT code (99 atoms): 410 s on 8 vCPUs (AMD EPYC 9755).", "r²SCAN+rVV10 points that relax a cluster, with the search for lower states (first steps chosen on PET-MAD-S v1.6.0, corrected to them), in the DFT code (99 atoms): 596 s on 32 vCPUs (AMD EPYC).", "r²SCAN+rVV10 points that relax a cluster, with the search for lower states (first steps chosen on PET-OMat-S v1.0.0, corrected to them), in the DFT code (99 atoms): 1,048 s on 32 vCPUs (AMD EPYC 9755).", "RPBE points that relax a cluster, with the search for lower states (first steps chosen on PET-MAD-S v1.6.0, corrected to them), in the DFT code (99 atoms): 292 s on 32 vCPUs (Intel Xeon).", "PBEsol points that relax a cluster, with the search for lower states (first steps chosen on PET-MAD-S v1.6.0, corrected to them), in the DFT code (99 atoms): 265 s on 32 vCPUs (Intel Xeon).", "r²SCAN+rVV10 single points of a cluster lifted off its slab, with the search for lower states, in the DFT code (3 atoms): 71 s on 8 vCPUs (AMD EPYC 9755)."]}